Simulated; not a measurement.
{"material": "P-3m1 Ta₂C(0001) on P-3m1 Bi₄GeTe₇(0001)", "family": "metals on semiconductors and insulators", "design": {"substrate": "Bi4GeTe7", "film": "Ta2C", "fit": 1}, "method": "Our DFT code. r²SCAN+rVV10 with PAW at 480 eV and a dipole correction, on two stoichiometric slabs that meet at one interface, in vacuum. A metal's slab is about 12 Å thick, and another's about 18 to 22 Å, or less in the densest crystals. The learned potential PET-MAD, with D3, thins the strained film, relaxes each slab's far face, and searches the placings of a few stored endings. It moves a magnetic metal, and some other magnets, only as a whole, and those thin as a usual metal does. For up to three pairs of endings, DFT then relaxes up to 6 Å on each side of the interface, with the rest of the film rigid, and the same atoms of each slab alone. The values are those of the pair with the highest work of separation less the cost of its two cuts, which is the potential's less what the bare slabs gain in DFT. Band edges are the unstrained bulk crystals' in HSE06, plus spin–orbit shifts from r²SCAN in VASP where an element is as heavy as Cu (in a magnet, only with Se, Br, Te or I). They are lined up by the atoms' potentials in each slab's middle, and followed to the interface along any field there. Where a metal's carriers enter r²SCAN's own bands, they are read just behind the relaxed atoms. The crystals were relaxed once beforehand in VASP's r²SCAN+rVV10, and PET-MAD ranked their faces.", "check_against_measurements": {"summary": "The barriers were compared with published measurements on 249 pairs, whatever face was measured and with a pair's two barriers related by its measured gap, and were 0.45 eV off for electrons and 0.53 for holes (root mean square), with the largest misses on wide gaps. Their differences between two substrates under one metal beat predicting none, though for electrons only narrowly without the gaps of over 5 eV, but those between two metals on one substrate didn't: they were 0.44 eV off against 0.38, though 70% of those measured at 0.2 eV or more had the right sign. The works were compared with those of 62 pairs, mostly from liquid drops on ceramics or glass and then raised by 28% (the median by which the solid metals' calculated surface energies exceed their liquids' measured surface tensions), and were 0.76 J/m² too high on average, most of all on nitrides, SiC and diamond, and their differences were worse than predicting none (1.04 against 0.54 J/m²). The dipole is unchecked. Where two metals' barriers were calculated to differ by 0.65 eV or more, the measured difference was typically a third of that, so a ranking of metals is the calculation's, and may not hold in real contacts. The 25 electron barriers that were calculated at 0.6 eV or less, with 1.5 eV or more for holes, were 0.5 eV too low on average. About a fifth of the library was added after this comparison: most of its magnets, ordered alloys and semimetals, every crystal of over 24 atoms, and those with Pr, Nd or a noble gas. Eleven electron barriers with those metals, seven of them Cr's, were then 0.77 eV off, or 0.43 without Cr on BN, which was 2.2 eV too low. Three more were stopped unfinished.", "properties": {"electron barrier": {"bar": "missed, with an error in a change of substrate of 0.63 eV, against a bar of 0.40 and 1.31 for predicting no change", "least_change_taken_as_resolved": "0.65 eV"}, "hole barrier": {"bar": "missed, with an error in a change of substrate of 0.80 eV, against a bar of 0.40 and 1.71 for predicting no change", "least_change_taken_as_resolved": "0.8 eV"}}, "failed": {"a barrier's change between two metals on one substrate": "an error of 0.44 eV, against a bar of 0.40 and 0.38 for predicting no change", "work of separation": "an error in a change of 1.04 J/m², against a bar of 0.45 and 0.54 for predicting no change"}}, "known_limit": "Against measurements of liquid metals on crystals with a gap, this method's works of separation did worse than predicting no change. They are those of ideal, clean faces, and can be many times the measured ones, above all on diamond, SiC and nitrides.", "no_result": "The band edges of bulk Bi₄GeTe₇ couldn't be calculated, so no DFT was run on the interface. The electrons did not reach self-consistency.", "run_times": ["structure search with the learned potential PET-MAD and D3 (201 atoms): 270 s on 16 vCPUs (Intel Xeon).", "r²SCAN+rVV10 potentials and edges of a bulk crystal in our DFT code (12 atoms): 7 s on 16 vCPUs (AMD EPYC).", "HSE06 band edges of a bulk crystal in our DFT code (12 atoms): 29 s on 16 vCPUs (AMD EPYC).", "a step, with no result: 416 s on 16 vCPUs (AMD EPYC)."]}